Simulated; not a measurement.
{"formula": "Ra2SnO4", "space_group": "I4/mmm", "property": "orbital make-up of the electronic states", "method": {"name": "r²SCAN, with Löwdin's projections of the states", "program": "our DFT code", "known_error": "In our tests on 61 crystals, our DFT code and VASP agreed within 0.05 eV on a centre and 1 point on a share nine times in ten, but another choice of orbitals often changes a share by 10 to 60% of itself, and typically moves a centre by 0.1 eV, or by 0.3 for an early metal's d and 0.7 for a metal's p."}, "notes": ["Our DFT code projects the states on free atoms' orbitals, made orthogonal by Löwdin's method, and our own script averages over energy, so counts and shares are approximate.", "A shell's centre is the mean energy of the middle 80% of its filled states, over all its element's atoms, and its marks are the means around their 10% and 90% points. Its count includes its share of the bonds, so a formally empty shell has one too.", "What a shell has below the lowest energy that is counted, as in the 2s bands of N, O and F, is left out, so its count can be short.", "Energies are from the valence-band top, and states are counted down to −12 eV, or −17 for Sn 5s. A shell may have gaps between its marks, so its centre is a mean and needn't be a level. Weight in a distant band can pull a mark far out, and the centre too.", "The shares of the highest filled and the lowest empty state are means over any states that are degenerate with them. Those within 0.3 eV can differ, since a flatter band nearby can outweigh that state.", "The empty d shell of Ra is projected on for the shares, and not for the counts.", "The d shell of Ra is wide enough to take in part of the neighbours' states, so its weight in the filled states can be too high.", "These states are calculated without spin–orbit coupling, which would split Sn 5p.", "The remaining notes are on the crystal's structure and ground state.", "Nearly all the compounds of Ra from which the hull is built are copies of like elements' compounds, so a missing competing phase is likelier than usual.", "The gap in r²SCAN is typically 20 to 30% too narrow, by our tests."], "caution": "Some of these results are doubtful; see the notes after them.", "values": {"filled_shells": {"Sn 5s": {"electrons_per_atom": 0.7, "centre_eV": -6.09, "lower_mark_eV": -8.6, "upper_mark_eV": -3.3}, "Sn 5p": {"electrons_per_atom": 0.9, "centre_eV": -3.45, "lower_mark_eV": -7.0, "upper_mark_eV": -1.7}, "O 2p": {"electrons_per_atom": 5.3, "centre_eV": -1.38, "lower_mark_eV": -4.3, "upper_mark_eV": -0.3}}, "shares_within_0.3_eV_of_the_valence_band_top_percent": {"O 2p": 92, "Ra 6d": 3, "the rest": 5}, "shares_within_0.3_eV_of_the_conduction_band_bottom_percent": {"Sn 5s": 23, "O 2p": 20, "Ra 6d": 2, "the rest": 54}, "shares_of_the_highest_filled_state_percent": {"O 2p": 94, "Ra 6d": 1, "the rest": 5}, "shares_of_the_lowest_empty_state_percent": {"Sn 5s": 21, "O 2p": 17, "Ra 6d": 2, "the rest": 60}}, "structure": {"cell": {"a": 4.216, "c": 13.74}, "sites": [["Ra", "4e", 0, 0, 0.3542], ["Sn", "2a", 0, 0, 0], ["O", "4c", 0, 0.5, 0], ["O", "4e", 0, 0, 0.1501]], "relaxed_in": "r²SCAN", "starting_structure": "a guess, made by putting other elements into another crystal's structure, with its cell estimated from like compounds, by learned potentials and a fit to DFT's volumes"}, "ground_state": {"method": "r²SCAN", "program": "our DFT code", "energy_above_hull_meV_per_atom": 0, "magnetic_order": "none"}, "notes_on_the_results": {"notes": ["The rest of the states lies in shells that aren't named, such as most elements' outer s, or in no orbital, as between the atoms. At the conduction-band bottom it is so large that the named shells are a poor description. Most metals' empty p shells aren't projected on, so their neighbours' counts and shares take in part of that weight."]}, "run_times": {"this_property": ["Our DFT code, r²SCAN single point with density of states, 2 runs (7 atoms, 6×6×6 k-mesh, 14×14×14 k-mesh for the density of states): 9 s each on 16 vCPUs (AMD EPYC).", "Of these, the runs added for the analysis of the shells (methods run: r²SCAN) used 2.4 vCPU-minutes.", "Of these, the runs added for the analysis of the band edges (methods run: r²SCAN) used 2.4 vCPU-minutes.", "A calculation may also rest on runs that weren't added for it."]}}